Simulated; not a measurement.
{"series": "Adsorption of the methylaluminium chlorides on α-cristobalite SiO₂(101) with 4.9 Cl per nm²", "what_changes": "the number of Cl", "about": "These values are gathered from the members' own records, and the series may have further members that aren't given here. A pair of members is compared in the methods that have both. The methods disagree on it if two put it in opposite orders, each by more than any stated margin, and it's otherwise too close to tell if one is within that margin. Signs are counted likewise. A percentage is null where the mean size is within the margin. Agreement between methods doesn't show that they're right.", "quantities": [{"quantity": "adsorption energy, in eV", "methods_and_checks": ["Plane-wave PAW DFT, with one adsorbate in a periodic slab's cell. A learned potential proposed the poses, r²SCAN+rVV10 relaxed the best, and the other functionals took its lowest structure, which they relaxed again on metals and left as it was elsewhere, so another form may be lower in them. Each value is for the lowest structure found in which the adsorbate stays whole, counted from the clean slab and the free adsorbate, and is negative for binding. A member that reacted in every start, or in effect in its lowest structure, is missing. Reactions weren't searched for and no barrier was calculated, so a member with no remark on a lower product may be only metastable too. Members can also differ in their cell, as each one's coverage shows, and unlike surfaces in their slab's thickness and in how fully they're ended."], "members": [{"member": "AlMe3", "note": "0.6 per nm²; Al partly bonded to the surface's Cl at 2.81 Å; counted from the monomer, though its vapour can be largely dimers; the search also met a lower product of a reaction, at -1.48 eV in r²SCAN+rVV10; its class is unchecked against measurements", "r²SCAN+rVV10": -0.41, "rev-vdW-DF2": -0.34, "RPBE-D3": -0.31, "HSE06-D3": -0.47, "ωB97M-V": -0.46}, {"member": "AlMe2Cl", "note": "0.6 per nm²; Al bonded to the surface's Cl at 2.63 Å; counted from the monomer, though its vapour can be largely dimers; the search also met a lower product of a reaction, at -1.35 eV in r²SCAN+rVV10; its class is unchecked against measurements", "r²SCAN+rVV10": -0.49, "rev-vdW-DF2": -0.4, "RPBE-D3": -0.34, "HSE06-D3": -0.56, "ωB97M-V": -0.54}, {"member": "AlCl3", "note": "0.6 per nm²; Al bonded to the surface's Cl at 2.47 Å; counted from the monomer, though its vapour can be largely dimers; its class is unchecked against measurements", "r²SCAN+rVV10": -0.61, "rev-vdW-DF2": -0.5, "RPBE-D3": -0.44, "HSE06-D3": -0.69, "ωB97M-V": -0.64}], "agreement": {"margin": 0.05, "all methods": {"on_each_member's_sign": {"agree": 3, "disagree": 0}, "on_each_pair's_order": {"agree": 2, "disagree": 0, "too_close_to_tell": 1}}, "rev-vdW-DF2 against r²SCAN+rVV10": {"on_each_member's_sign": {"agree": 3, "disagree": 0}, "on_each_pair's_order": {"agree": 3, "disagree": 0}, "mean_difference": 0.09, "mean_absolute_difference_as_percent_of_the_mean_size": 17.9, "mean_absolute_difference_in_changes_between_members_as_percent_of_their_mean_size": 20.0}, "RPBE-D3 against r²SCAN+rVV10": {"on_each_member's_sign": {"agree": 3, "disagree": 0}, "on_each_pair's_order": {"agree": 2, "disagree": 0, "too_close_to_tell": 1}, "mean_difference": 0.14, "mean_absolute_difference_as_percent_of_the_mean_size": 27.8, "mean_absolute_difference_in_changes_between_members_as_percent_of_their_mean_size": 35.0}, "HSE06-D3 against r²SCAN+rVV10": {"on_each_member's_sign": {"agree": 3, "disagree": 0}, "on_each_pair's_order": {"agree": 3, "disagree": 0}, "mean_difference": -0.07, "mean_absolute_difference_as_percent_of_the_mean_size": 13.9, "mean_absolute_difference_in_changes_between_members_as_percent_of_their_mean_size": 10.0}, "ωB97M-V against r²SCAN+rVV10": {"on_each_member's_sign": {"agree": 3, "disagree": 0}, "on_each_pair's_order": {"agree": 3, "disagree": 0}, "mean_difference": -0.0433, "mean_absolute_difference_as_percent_of_the_mean_size": 8.6, "mean_absolute_difference_in_changes_between_members_as_percent_of_their_mean_size": 10.0}}}]}